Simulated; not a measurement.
{"material": "P6₃/mmc AuSn(10-11) on R-3m KPrTe₂(10-14)", "family": "metals on semiconductors and insulators", "design": {"substrate": "KPrTe2", "film": "AuSn", "fit": 1}, "method": "One abrupt interface between two stoichiometric slabs in vacuum, at 0 K, with the film strained to the substrate. Indices are on the axes of each space group's standard setting. Each crystal was relaxed beforehand in r²SCAN+rVV10 in VASP. The learned potential PET-MAD ranked its faces and endings, and with D3 chose the arrangement, and but for magnetic metals and some other magnets set the film's thinning and inner displacements and each slab's far face, which DFT holds as they are. r²SCAN+rVV10 in our DFT code (PAW, 480 eV, dipole correction) relaxed up to 6 Å on each side of the interface, and the same atoms of each slab alone, for up to three pairs of endings. The values are those of the pair with the highest work of separation less the cost of its two cuts, which is the potential's less what the bare slabs gain in DFT. Band edges are those of the unstrained bulk crystals in HSE06, plus any spin–orbit shift from r²SCAN in VASP, lined up by the atoms' potentials in each slab's middle, and followed to the interface along any field there.", "check_against_measurements": {"summary": "The barriers were compared with published measurements on 249 pairs, whatever face was measured and with a pair's two barriers related by its measured gap, and were 0.45 eV off for electrons and 0.53 for holes (root mean square), with the largest misses on wide gaps. Their differences between two substrates under one metal beat predicting none, though for electrons only narrowly without the gaps of over 5 eV, but those between two metals on one substrate didn't: they were 0.44 eV off against 0.38, though 70% of those measured at 0.2 eV or more had the right sign. The works were compared with those of 62 pairs, mostly from liquid drops on ceramics or glass and then raised by 28% (the median by which the solid metals' calculated surface energies exceed their liquids' measured surface tensions), and were 0.76 J/m² too high on average, most of all on nitrides, SiC and diamond, and their differences were worse than predicting none (1.04 against 0.54 J/m²). The dipole is unchecked. Where two metals' barriers were calculated to differ by 0.65 eV or more, the measured difference was typically a third of that, so a ranking of metals is the calculation's, and may not hold in real contacts. The 25 electron barriers that were calculated at 0.6 eV or less, with 1.5 eV or more for holes, were 0.5 eV too low on average. About a fifth of the library was added after this comparison: most of its magnets, ordered alloys and semimetals, every crystal of over 24 atoms, and those with Pr, Nd or a noble gas. Eleven electron barriers with those metals, seven of them Cr's, were then 0.77 eV off, or 0.43 without Cr on BN, which was 2.2 eV too low. Three more were stopped unfinished.", "properties": {"electron barrier": {"bar": "missed, with an error in a change of substrate of 0.63 eV, against a bar of 0.40 and 1.31 for predicting no change", "least_change_taken_as_resolved": "0.65 eV"}, "hole barrier": {"bar": "missed, with an error in a change of substrate of 0.80 eV, against a bar of 0.40 and 1.71 for predicting no change", "least_change_taken_as_resolved": "0.8 eV"}}, "failed": {"a barrier's change between two metals on one substrate": "an error of 0.44 eV, against a bar of 0.40 and 0.38 for predicting no change", "work of separation": "an error in a change of 1.04 J/m², against a bar of 0.45 and 0.54 for predicting no change"}}, "known_limit": "Against measurements of liquid metals on crystals with a gap, this method's works of separation did worse than predicting no change. They are those of ideal, clean faces, and can be many times the measured ones, above all on diamond, SiC and nitrides.", "warnings": ["The 4f electrons of Pr are held in the core, as for a trivalent atom, by pslibrary's PAW files with an added f projector that was set by agreement with VASP.", "In real KPrTe₂, 4f levels can lie inside this gap, which may then be narrower, and neither code has them.", "Nothing tests how far the two crystals would react in time, or whether this interface could be grown. Other faces, endings or oxygen contents can give very different values."], "caution": "Some of these results are doubtful; see the notes after them.", "substrate": {"formula": "KPrTe2", "space_group": "R-3m", "lattice_lengths_A": [4.626, 4.626, 24.361], "face": "(10-14)", "cells_in_the_ending": 1, "outer_planes_before_relaxing": "KPrTe₂, KPrTe₂ at 3.5 Å", "on_the_relaxed_bare_face": "each element's outermost atom lies at a depth of 0.0 Å for Te, 0.1 Å for K and 0.4 Å for Pr", "hse06_gap_eV": 1.6, "r2scan_rvv10_gap_without_spin_orbit_coupling_eV": 1.53, "spin_orbit_coupling_included": true, "bare_ionisation_energy_eV": 4.71, "bare_electron_affinity_eV": 3.11}, "film": {"formula": "AuSn", "space_group": "P6_3/mmc", "lattice_lengths_A": [4.334, 4.334, 5.586], "face": "(10-11)", "cells_in_the_ending": 1, "outer_planes_before_relaxing": "Au, AuSn at 1.4 Å, Sn at 1.8 Å", "on_the_relaxed_bare_face": "each element's outermost atom lies at a depth of 0.0 Å for Au and 0.6 Å for Sn", "note": "The lattice lengths are the unstrained crystal's, and the bare levels the strained film's.", "bare_work_function_eV": 4.6}, "fit": "3 cells of AuSn(10-11) on 2 of KPrTe₂(10-14), with [01-1-1] along [1-210], in 89.9 Å² and 104 atoms; the film is strained by +4.5% and −1.6% in the plane and −1.7% along its normal", "values": {"electron_barrier_eV": 0.58, "hole_barrier_eV": 1.02, "work_of_separation_J_per_m2": 0.75, "shortest_distance_across_A": 2.73, "interface_dipole_eV": 0.91}, "standard_errors": {}, "definitions": {"electron_barrier_eV": "The substrate's conduction edge less the Fermi level.", "hole_barrier_eV": "The Fermi level less the substrate's valence edge.", "work_of_separation_J_per_m2": "The energy to part the interface into two relaxed slabs, with the film still strained.", "shortest_distance_across_A": "The shortest distance between an atom of the substrate and one of the film.", "interface_dipole_eV": "How far joining raises the film's levels against the substrate's, from where a common vacuum level puts them."}, "search": ["the learned potential PET-MAD, with D3's dispersion, relaxed 32 placings of 2 pairs of endings, and has a work of separation of 0.81 J/m² for this one", "KPrTe₂ ends, before relaxing and in one cell of its face, in KPrTe₂, KPrTe₂ at 3.5 Å", "AuSn ends, before relaxing and in one cell of its face, in Au, AuSn at 1.4 Å, Sn at 1.8 Å", "the potential has no spin, and was given La in place of Pr"], "other_endings": ["in the same DFT with AuSn ending in AuSn, Sn at 0.5 Å, Au at 1.8 Å, which ranks 0.12 J/m² behind: electron barrier 0.73 eV, hole barrier 0.87 eV, dipole +0.55 eV and work of separation 0.62 J/m², with a bare work function of 4.39 eV for AuSn and Au–Te nearest across (its joined cell's furthest atom, of Au, moved 0.51 Å)"], "bonding": "shortest distance across 2.73 Å (Au–Te, the film's atom first); contacts within 1.17 times their covalent radii and 0.7 Å of both atoms' shortest: Au–Te 3.3 per nm² at 2.73–3.09 Å, Sn–Te 1.1 per nm² at 2.96 Å, Au–Pr 2.2 per nm² at 3.06–3.27 Å, Au–K 3.3 per nm² at 3.33–3.59 Å, Sn–Pr 1.1 per nm² at 3.68 Å, Sn–K 2.2 per nm² at 3.73–3.98 Å", "structure": {"cell_A": [[9.252, 0.0, 0.0], [0.0, 9.72, 0.0], [0.0, 0.0, 48.0]], "symbols": "Te K Pr Te Te K Pr Te Te K Pr Te Te K Pr Te Te K Pr Te Te K Pr Te Te K Pr Te Te K Pr Te Te K Pr Te Te K Pr Te Te K Pr Te Te K Pr Te Te K Pr Te Te K Pr Te Sn Au Sn Au Sn Au Sn Au Sn Au Sn Au Sn Au Sn Au Sn Au Sn Au Sn Au Sn Au Sn Au Sn Au Sn Au Sn Au Sn Au Sn Au Sn Au Sn Au Sn Au Sn Au Sn Au Sn Au", "substrate_atoms": 56, "positions_from_the_learned_potential_A": [[2.32, 8.75, 7.4], [0.01, 6.1, 7.56], [0.0, 1.12, 7.8], [2.31, 3.39, 7.72], [4.63, 1.26, 10.93], [2.31, 8.35, 10.94], [2.31, 3.52, 10.95], [9.25, 5.74, 11.08], [2.31, 3.55, 14.21], [0.0, 0.91, 14.34], [0.0, 5.77, 14.34], [2.31, 8.0, 14.48], [4.63, 5.75, 17.55], [2.31, 3.11, 17.69], [2.31, 7.97, 17.69], [0.0, 0.48, 17.82], [2.31, 7.95, 20.9], [0.0, 5.32, 21.03], [0.0, 0.46, 21.03], [2.31, 2.68, 21.17], [4.62, 0.51, 24.25], [2.32, 7.59, 24.3], [2.3, 2.77, 24.35], [9.23, 4.98, 24.63], [2.3, 2.74, 27.53], [0.06, 0.09, 27.86], [9.23, 5.07, 27.93], [2.35, 7.16, 27.64], [6.94, 8.75, 7.4], [4.63, 6.1, 7.56], [4.63, 1.12, 7.8], [6.94, 3.39, 7.72], [9.25, 1.26, 10.93], [6.94, 8.35, 10.94], [6.94, 3.52, 10.95], [4.62, 5.74, 11.08], [6.94, 3.55, 14.21], [4.63, 0.91, 14.34], [4.63, 5.77, 14.34], [6.94, 8.0, 14.48], [9.25, 5.75, 17.55], [6.94, 3.11, 17.69], [6.94, 7.97, 17.69], [4.63, 0.48, 17.82], [6.94, 7.95, 20.9], [4.63, 5.32, 21.03], [4.63, 0.46, 21.03], [6.94, 2.68, 21.17], [0.0, 0.5, 24.3], [6.93, 7.59, 24.44], [6.93, 2.74, 24.38], [4.63, 4.96, 24.71], [7.0, 2.73, 27.62], [4.64, 0.07, 27.6], [4.66, 4.93, 28.07], [6.92, 7.22, 28.11], [6.12, 4.45, 40.6], [3.17, 4.05, 40.3], [3.58, 6.77, 40.27], [5.14, 2.34, 38.97], [3.55, 4.3, 37.55], [3.78, 7.18, 37.4], [0.92, 6.82, 37.25], [5.48, 5.51, 35.87], [3.78, 7.41, 34.57], [7.07, 3.77, 34.4], [4.28, 3.46, 34.1], [2.59, 5.35, 32.89], [6.92, 4.04, 31.63], [4.23, 3.85, 31.15], [4.51, 6.65, 31.28], [5.93, 1.9, 30.05], [9.21, 7.69, 40.6], [6.25, 7.29, 40.3], [6.66, 0.29, 40.27], [8.22, 5.58, 38.97], [6.63, 7.54, 37.55], [6.87, 0.7, 37.4], [4.0, 0.34, 37.25], [8.56, 8.75, 35.87], [6.81, 0.89, 34.57], [0.97, 7.06, 34.42], [7.47, 6.6, 34.07], [5.83, 8.51, 32.95], [0.8, 7.4, 31.67], [7.34, 6.84, 30.98], [7.54, 0.05, 31.18], [0.17, 4.85, 30.95], [3.04, 1.21, 40.6], [0.08, 0.81, 40.3], [0.5, 3.53, 40.27], [2.06, 8.82, 38.97], [0.47, 1.06, 37.55], [0.7, 3.94, 37.4], [7.09, 3.58, 37.25], [2.4, 2.27, 35.87], [0.67, 4.13, 34.54], [3.98, 0.58, 34.29], [1.18, 0.27, 34.15], [8.74, 2.13, 32.85], [4.03, 0.62, 31.51], [1.05, 0.41, 31.28], [1.82, 2.87, 30.47], [2.85, 8.38, 30.03]], "relaxed_positions_A": [[2.32, 8.75, 7.4], [0.01, 6.1, 7.56], [0.0, 1.12, 7.8], [2.31, 3.39, 7.72], [4.63, 1.26, 10.93], [2.31, 8.35, 10.94], [2.31, 3.52, 10.95], [9.25, 5.74, 11.08], [2.31, 3.55, 14.21], [0.0, 0.91, 14.34], [0.0, 5.77, 14.34], [2.31, 8.0, 14.48], [4.63, 5.75, 17.55], [2.31, 3.11, 17.69], [2.31, 7.97, 17.69], [0.0, 0.48, 17.82], [2.31, 7.95, 20.9], [0.0, 5.32, 21.03], [0.0, 0.46, 21.03], [2.31, 2.68, 21.17], [4.62, 0.49, 24.22], [2.31, 7.56, 24.31], [2.3, 2.74, 24.33], [9.23, 4.93, 24.58], [2.32, 2.63, 27.48], [0.04, 0.01, 27.86], [9.23, 4.97, 27.82], [2.35, 7.08, 27.67], [6.94, 8.75, 7.4], [4.63, 6.1, 7.56], [4.63, 1.12, 7.8], [6.94, 3.39, 7.72], [9.25, 1.26, 10.93], [6.94, 8.35, 10.94], [6.94, 3.52, 10.95], [4.62, 5.74, 11.08], [6.94, 3.55, 14.21], [4.63, 0.91, 14.34], [4.63, 5.77, 14.34], [6.94, 8.0, 14.48], [9.25, 5.75, 17.55], [6.94, 3.11, 17.69], [6.94, 7.97, 17.69], [4.63, 0.48, 17.82], [6.94, 7.95, 20.9], [4.63, 5.32, 21.03], [4.63, 0.46, 21.03], [6.94, 2.68, 21.17], [-0.01, 0.49, 24.26], [6.93, 7.56, 24.48], [6.92, 2.72, 24.36], [4.62, 4.92, 24.68], [7.0, 2.68, 27.57], [4.69, -0.0, 27.61], [4.65, 4.84, 28.04], [6.93, 7.09, 28.11], [6.14, 4.47, 40.63], [3.19, 4.07, 40.33], [3.6, 6.78, 40.3], [5.16, 2.35, 38.99], [3.57, 4.31, 37.58], [3.8, 7.19, 37.43], [0.94, 6.83, 37.28], [5.5, 5.53, 35.89], [3.79, 7.4, 34.56], [7.08, 3.78, 34.4], [4.27, 3.5, 34.11], [2.59, 5.36, 32.86], [6.96, 3.99, 31.62], [4.23, 3.83, 31.12], [4.52, 6.64, 31.25], [5.96, 1.91, 30.04], [9.23, 7.71, 40.63], [6.27, 7.31, 40.33], [6.69, 0.3, 40.3], [8.24, 5.59, 38.99], [6.65, 7.55, 37.58], [6.89, 0.71, 37.43], [4.02, 0.35, 37.28], [8.59, 8.77, 35.89], [6.79, 0.87, 34.58], [0.98, 7.07, 34.41], [7.45, 6.64, 34.14], [5.81, 8.52, 32.94], [0.83, 7.4, 31.65], [7.35, 6.79, 31.15], [7.56, 0.04, 31.16], [0.17, 4.86, 30.88], [3.06, 1.23, 40.63], [0.1, 0.83, 40.33], [0.52, 3.54, 40.3], [2.08, 8.83, 38.99], [0.49, 1.07, 37.58], [0.72, 3.95, 37.43], [7.11, 3.59, 37.28], [2.42, 2.29, 35.89], [0.67, 4.13, 34.53], [3.96, 0.59, 34.26], [1.18, 0.28, 34.15], [8.71, 2.09, 32.87], [4.04, 0.63, 31.48], [1.08, 0.45, 31.27], [1.82, 2.9, 30.39], [2.84, 8.37, 30.03]], "largest_force_eV_per_A": 0.021}, "notes_on_the_results": {"warnings": ["The joined cell has rearranged, moving an atom of Au in AuSn by 1.3 Å, and another search could end elsewhere."]}, "run_times": ["structure search with the learned potential PET-MAD and D3 (104 atoms): 179 s on 16 vCPUs (AMD EPYC).", "r²SCAN+rVV10 potentials and edges of a bulk crystal in our DFT code (4 atoms): 7 s on 16 vCPUs (Intel Xeon).", "HSE06 band edges of a bulk crystal in our DFT code (4 atoms): 36 s on 16 vCPUs (AMD EPYC).", "r²SCAN+rVV10 relaxation of a slab in our DFT code, 5 runs (48 to 104 atoms): 70 to 407 s each on 16 vCPUs (AMD EPYC, Intel Xeon).", "r²SCAN+rVV10 single point of a slab in our DFT code, 5 runs (48 to 104 atoms): 49 to 528 s each on 16 vCPUs (AMD EPYC, Intel Xeon)."]}